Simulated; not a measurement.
{"material": "P2₁/c Sr₂B₂O₅(001) on Fd-3m La₂Hf₂O₇(110)", "family": "junctions of semiconductors and insulators", "design": {"substrate": "La2Hf2O7", "film": "Sr2B2O5", "fit": 1}, "method": "One abrupt interface between two stoichiometric slabs in vacuum, at 0 K, with the film strained to the substrate. Indices are on the axes of each space group's standard setting. Each crystal was relaxed beforehand in r²SCAN+rVV10 in VASP. The learned potential PET-MAD ranked its faces and endings, and with D3 chose the arrangement, and but for magnetic metals and some other magnets set the film's thinning and inner displacements and each slab's far face, which DFT holds as they are. r²SCAN+rVV10 in our DFT code (PAW, 480 eV, dipole correction) relaxed up to 6 Å on each side of the interface, and the same atoms of each slab alone, for up to three pairs of endings. The values are those of the pair with the highest work of separation less the cost of its two cuts, which is the potential's less what the bare slabs gain in DFT. Band edges are those of the unstrained bulk crystals in HSE06, plus any spin–orbit shift from r²SCAN in VASP, lined up by the atoms' potentials in each slab's middle, and followed to the interface along any field there.", "check_against_measurements": {"summary": "The valence offsets were compared with published measurements on 103 pairs, whatever face was measured, and the conduction offsets on 40, many of them derived from measured gaps. They were 0.91 and 0.93 eV off (root mean square). Half of the valence offsets were within 0.38 eV, but 19 missed by over 1 eV, and the worst by 3.9 eV. Sorted afterwards, those with a face that is said to be made neutral by a partly filled plane, or with a warning of a field, did no better than predicting no change, and those with a gap of over 6 eV were about 1.2 eV off. The work and the dipole are unchecked. About a fifth of the library was added after this comparison: most of its magnets, ordered alloys and semimetals, every crystal of over 24 atoms, and those with Pr, Nd or a noble gas.", "properties": {"valence offset": {"bar": "missed, with a mean error in a change of 0.92 eV, against a bar of 0.35 and 1.76 for predicting no change", "least_change_taken_as_resolved": "0.95 eV"}, "conduction offset": {"bar": "missed, with a mean error in a change of 0.70 eV, against a bar of 0.35 and 1.42 for predicting no change", "least_change_taken_as_resolved": "0.95 eV"}}}, "known_limit": "Our DFT code often warns that a k-mesh, which is shifted off Γ, lacks the crystal's symmetry. For 107 bulk crystals with that warning, the HSE06 gaps were within 0.1 eV of VASP's. Its effect on the slabs is untested.", "warnings": ["Only those faces of Sr₂B₂O₅ that have small cells were tried, so it may have one of lower energy.", "Nothing tests how far the two crystals would react in time, or whether this interface could be grown. Other faces, endings or oxygen contents can give very different values."], "caution": "Some of these results are doubtful; see the notes after them.", "substrate": {"formula": "La2Hf2O7", "space_group": "Fd-3m", "lattice_lengths_A": [10.736, 10.736, 10.736], "face": "(110)", "cells_in_the_ending": 1, "outer_planes_before_relaxing": "O₂, LaHf at 0.3 Å, O₂ at 0.7 Å, La₂Hf₂O₆ at 2.2 Å (the cut goes through a plane of O₄, and leaves it partly filled, with O₂)", "on_the_relaxed_bare_face": "each element's outermost atom lies at a depth of 0.0 Å for O, 0.2 Å for La and 0.3 Å for Hf", "hse06_gap_eV": 5.9, "r2scan_rvv10_gap_without_spin_orbit_coupling_eV": 4.76, "spin_orbit_coupling_included": true, "bare_ionisation_energy_eV": 6.66, "bare_electron_affinity_eV": 0.76}, "film": {"formula": "Sr2B2O5", "space_group": "P2_1/c", "lattice_lengths_A": [7.723, 5.335, 11.824], "face": "(001)", "cells_in_the_ending": 1, "outer_planes_before_relaxing": "SrO₂, SrO at 0.4 Å, B₂O at 1.0 Å, O₂ at 2.0 Å", "on_the_relaxed_bare_face": "each element's outermost atom lies at a depth of 0.0 Å for O, 0.3 Å for Sr and 0.9 Å for B", "note": "The lattice lengths are the unstrained crystal's, and the bare levels the strained film's.", "hse06_gap_eV": 6.17, "r2scan_rvv10_gap_without_spin_orbit_coupling_eV": 4.93, "spin_orbit_coupling_included": true, "bare_ionisation_energy_eV": 6.19, "bare_electron_affinity_eV": 0.02}, "fit": "2 cells of Sr₂B₂O₅(001) on 1 of La₂Hf₂O₇(110), with [100] along [1-10], in 81.5 Å² and 254 atoms; the film is strained by +0.6% and −1.7% in the plane and +0.8% along its normal", "values": {"valence_offset_eV": 0.06, "conduction_offset_eV": 0.32, "work_of_separation_J_per_m2": 1.15, "shortest_distance_across_A": 2.1, "interface_dipole_eV": -0.41, "alignment": "between types I and II, as the two valence edges are nearly level"}, "standard_errors": {}, "definitions": {"valence_offset_eV": "The film's valence edge less the substrate's.", "conduction_offset_eV": "The film's conduction edge less the substrate's.", "work_of_separation_J_per_m2": "The energy to part the interface into two relaxed slabs, with the film still strained.", "shortest_distance_across_A": "The shortest distance between an atom of the substrate and one of the film.", "interface_dipole_eV": "How far joining raises the film's levels against the substrate's, from where a common vacuum level puts them."}, "search": ["the learned potential PET-MAD, with D3's dispersion, relaxed 32 placings, and has a work of separation of 1.17 J/m² for this one", "La₂Hf₂O₇ ends, before relaxing and in one cell of its face, in O₂, LaHf at 0.3 Å, O₂ at 0.7 Å, La₂Hf₂O₆ at 2.2 Å (the cut goes through a plane of O₄, and leaves it partly filled, with O₂)", "Sr₂B₂O₅ ends, before relaxing and in one cell of its face, in SrO₂, SrO at 0.4 Å, B₂O at 1.0 Å, O₂ at 2.0 Å"], "other_endings": [], "bonding": "shortest distance across 2.10 Å (O–Hf, the film's atom first); contacts within 1.17 times their covalent radii and 0.7 Å of both atoms' shortest: O–Hf 1.2 per nm² at 2.10 Å, Sr–O 4.9 per nm² at 2.40–3.01 Å, O–La 2.5 per nm² at 2.54 Å, B–La 1.2 per nm² at 2.88 Å", "structure": {"cell_A": [[7.592, 0.0, 0.0], [0.0, 10.736, 0.0], [0.0, 0.0, 56.0]], "symbols": "O O La Hf O O La La Hf Hf O O O O O O O O O O La La Hf Hf O O O O La La Hf Hf O O O O O O O O O O La La Hf Hf O O O O La La Hf Hf O O O O O O O O O O La La Hf Hf O O O O La La Hf Hf O O O O O O O O O O La La Hf Hf O O O O La La Hf Hf O O O O O O O O La Hf O O O Sr O O Sr B B O O O O B B Sr O O Sr O O Sr O O Sr B B O O O O B B Sr O O Sr O O Sr O O Sr B B O O O O B B Sr O O Sr O O Sr O O Sr B B O O O O B B Sr O O Sr O O Sr O O Sr B B O O O O B B Sr O O Sr O O Sr O O Sr B B O O O O B B Sr O O Sr O O Sr O O Sr B B O O O O B B Sr O O Sr O O Sr O O Sr B B O O O O B B Sr O O Sr O", "substrate_atoms": 110, "positions_from_the_learned_potential_A": [[5.9, 8.11, 6.53], [1.69, 8.11, 6.53], [3.79, 9.57, 6.74], [7.59, 9.23, 6.87], [1.48, 0.01, 7.09], [6.12, 0.01, 7.09], [1.92, 6.7, 8.5], [5.67, 6.7, 8.5], [1.8, 1.2, 8.69], [5.79, 1.2, 8.69], [3.79, 8.3, 8.56], [0.0, 5.51, 8.64], [0.0, 2.12, 8.62], [3.8, 0.72, 8.37], [0.0, 8.55, 8.69], [3.8, 5.18, 8.61], [1.58, 10.7, 10.19], [2.26, 2.7, 10.06], [5.34, 2.7, 10.05], [6.01, 10.7, 10.2], [7.59, 4.04, 10.36], [3.8, 9.26, 10.6], [7.59, 9.32, 10.58], [3.79, 4.1, 10.38], [6.01, 8.07, 10.87], [5.35, 5.36, 10.88], [2.24, 5.36, 10.88], [1.58, 8.07, 10.87], [5.69, 1.34, 12.4], [1.9, 1.34, 12.4], [5.69, 6.71, 12.4], [1.9, 6.71, 12.4], [7.59, 2.68, 12.4], [3.8, 10.74, 12.4], [3.8, 7.57, 12.4], [0.0, 5.85, 12.4], [3.8, 3.16, 12.4], [0.0, 10.26, 12.4], [5.35, 5.37, 13.96], [6.03, 8.05, 13.96], [1.56, 8.05, 13.96], [2.24, 5.37, 13.96], [3.8, 9.39, 14.3], [0.0, 4.03, 14.3], [3.8, 4.03, 14.3], [0.0, 9.39, 14.3], [2.24, 2.68, 14.64], [1.56, 10.74, 14.64], [6.03, 10.74, 14.64], [5.35, 2.68, 14.64], [1.9, 6.71, 16.2], [5.69, 6.71, 16.2], [1.9, 1.34, 16.2], [5.69, 1.34, 16.2], [3.8, 8.05, 16.2], [0.0, 5.37, 16.2], [0.0, 2.2, 16.2], [3.8, 0.48, 16.2], [0.0, 8.53, 16.2], [3.8, 4.89, 16.2], [1.56, 0.0, 17.76], [2.24, 2.68, 17.76], [5.35, 2.68, 17.76], [6.03, 0.0, 17.76], [0.0, 4.03, 18.1], [3.8, 9.39, 18.1], [0.0, 9.39, 18.1], [3.8, 4.03, 18.1], [6.03, 8.05, 18.44], [5.35, 5.37, 18.44], [2.24, 5.37, 18.44], [1.56, 8.05, 18.44], [5.67, 1.43, 19.98], [1.93, 1.43, 19.99], [5.71, 6.66, 19.98], [1.89, 6.66, 19.98], [7.59, 2.72, 20.04], [3.8, 0.04, 19.96], [3.8, 7.56, 19.98], [0.0, 5.86, 19.93], [3.8, 3.17, 20.02], [0.0, 10.3, 20.0], [5.37, 5.33, 21.5], [6.04, 8.05, 21.51], [1.55, 8.05, 21.51], [2.23, 5.33, 21.5], [3.8, 9.23, 21.73], [7.59, 4.02, 22.11], [3.8, 4.11, 22.06], [0.0, 9.34, 21.83], [2.25, 2.71, 22.36], [1.64, 10.69, 22.23], [5.95, 10.69, 22.22], [5.35, 2.71, 22.36], [1.92, 6.76, 23.81], [5.67, 6.77, 23.82], [1.83, 1.22, 23.72], [5.77, 1.2, 23.71], [3.8, 8.3, 23.75], [7.59, 5.53, 23.76], [0.0, 2.12, 23.81], [3.8, 0.95, 24.19], [7.58, 8.66, 23.74], [3.81, 5.21, 23.76], [1.47, 0.11, 25.43], [6.13, 0.15, 25.45], [3.78, 9.6, 25.74], [0.02, 9.32, 25.66], [5.88, 8.09, 25.82], [1.68, 8.03, 25.79], [0.42, 0.9, 49.47], [2.47, 10.06, 49.21], [4.41, 0.68, 49.03], [4.24, 8.45, 49.16], [6.28, 9.87, 48.94], [4.65, 7.29, 48.61], [0.87, 7.08, 48.49], [0.76, 8.43, 48.36], [1.6, 0.95, 47.48], [5.48, 7.51, 47.43], [6.27, 10.7, 46.61], [6.17, 1.32, 46.48], [2.37, 1.14, 46.31], [0.71, 9.31, 45.89], [2.81, 10.71, 45.76], [2.55, 7.7, 45.72], [4.59, 9.09, 45.53], [6.67, 7.41, 45.44], [0.71, 10.06, 43.53], [2.78, 1.03, 43.43], [4.87, 10.37, 43.3], [4.53, 8.03, 43.18], [6.66, 1.27, 43.09], [4.99, 9.2, 42.65], [1.22, 9.32, 42.51], [1.08, 7.98, 42.34], [2.0, 10.12, 41.59], [5.7, 9.03, 41.43], [6.62, 0.43, 40.68], [6.49, 9.83, 40.52], [2.72, 9.95, 40.38], [1.05, 7.14, 39.94], [3.18, 0.38, 39.84], [2.84, 8.78, 39.73], [4.93, 7.38, 39.59], [6.99, 9.09, 39.5], [1.03, 1.03, 37.57], [3.15, 10.06, 37.48], [5.17, 0.7, 37.29], [4.95, 8.42, 37.26], [7.01, 9.83, 37.13], [5.36, 7.26, 36.69], [1.57, 7.14, 36.56], [1.49, 8.49, 36.41], [2.31, 0.96, 35.63], [6.09, 7.45, 35.49], [6.91, 10.66, 34.71], [6.84, 1.27, 34.56], [3.04, 1.15, 34.43], [1.39, 9.32, 34.0], [3.46, 10.72, 33.86], [3.23, 7.71, 33.83], [5.25, 9.1, 33.64], [7.38, 7.38, 33.55], [1.33, 10.06, 31.62], [3.44, 1.06, 31.54], [5.48, 10.37, 31.39], [5.25, 8.01, 31.32], [7.31, 1.3, 31.19], [5.66, 9.18, 30.79], [1.88, 9.32, 30.62], [1.79, 7.98, 30.44], [2.64, 10.15, 29.71], [6.41, 9.02, 29.6], [7.19, 0.46, 28.82], [7.13, 9.86, 28.72], [3.38, 9.91, 28.55], [1.77, 7.01, 28.06], [3.76, 0.26, 27.82], [3.63, 8.67, 28.07], [5.57, 7.16, 28.01], [0.14, 9.12, 27.74], [0.42, 6.27, 49.47], [2.47, 4.69, 49.21], [4.41, 6.04, 49.03], [4.24, 3.08, 49.16], [6.28, 4.5, 48.94], [4.65, 1.92, 48.61], [0.87, 1.71, 48.49], [0.76, 3.06, 48.36], [1.6, 6.31, 47.48], [5.48, 2.14, 47.43], [6.27, 5.33, 46.61], [6.17, 6.69, 46.48], [2.37, 6.51, 46.31], [0.71, 3.94, 45.89], [2.81, 5.35, 45.76], [2.55, 2.33, 45.72], [4.59, 3.73, 45.53], [6.67, 2.04, 45.44], [0.71, 4.69, 43.53], [2.78, 6.4, 43.43], [4.87, 5.0, 43.3], [4.53, 2.66, 43.18], [6.66, 6.64, 43.09], [4.99, 3.83, 42.65], [1.22, 3.95, 42.51], [1.08, 2.61, 42.34], [2.0, 4.75, 41.59], [5.7, 3.67, 41.43], [6.62, 5.8, 40.68], [6.49, 4.46, 40.52], [2.72, 4.58, 40.38], [1.05, 1.77, 39.94], [3.18, 5.75, 39.84], [2.84, 3.41, 39.73], [4.93, 2.01, 39.59], [6.99, 3.72, 39.5], [1.03, 6.4, 37.57], [3.15, 4.69, 37.48], [5.17, 6.07, 37.29], [4.95, 3.06, 37.26], [7.01, 4.46, 37.13], [5.36, 1.9, 36.69], [1.57, 1.77, 36.56], [1.49, 3.12, 36.41], [2.31, 6.33, 35.63], [6.09, 2.08, 35.49], [6.91, 5.29, 34.71], [6.84, 6.64, 34.56], [3.04, 6.52, 34.43], [1.39, 3.95, 34.0], [3.46, 5.36, 33.86], [3.23, 2.34, 33.83], [5.25, 3.73, 33.64], [7.38, 2.01, 33.55], [1.43, 4.67, 31.57], [3.45, 6.37, 31.54], [5.5, 5.02, 31.3], [5.21, 2.68, 31.37], [7.37, 6.58, 31.22], [5.64, 3.8, 30.74], [1.92, 3.94, 30.52], [1.77, 2.6, 30.36], [2.65, 4.75, 29.58], [6.35, 3.55, 29.54], [7.34, 5.65, 28.8], [7.16, 4.31, 28.61], [3.4, 4.48, 28.35], [1.69, 1.76, 27.95], [3.78, 5.63, 27.73], [3.61, 3.22, 27.95], [5.61, 1.95, 27.6], [0.02, 3.54, 27.6]], "relaxed_positions_A": [[5.9, 8.11, 6.53], [1.69, 8.11, 6.53], [3.79, 9.57, 6.74], [7.59, 9.23, 6.87], [1.48, 0.01, 7.09], [6.12, 0.01, 7.09], [1.92, 6.7, 8.5], [5.67, 6.7, 8.5], [1.8, 1.2, 8.69], [5.79, 1.2, 8.69], [3.79, 8.3, 8.56], [0.0, 5.51, 8.64], [0.0, 2.12, 8.62], [3.8, 0.72, 8.37], [0.0, 8.55, 8.69], [3.8, 5.18, 8.61], [1.58, 10.7, 10.19], [2.26, 2.7, 10.06], [5.34, 2.7, 10.05], [6.01, 10.7, 10.2], [7.59, 4.04, 10.36], [3.8, 9.26, 10.6], [7.59, 9.32, 10.58], [3.79, 4.1, 10.38], [6.01, 8.07, 10.87], [5.35, 5.36, 10.88], [2.24, 5.36, 10.88], [1.58, 8.07, 10.87], [5.69, 1.34, 12.4], [1.9, 1.34, 12.4], [5.69, 6.71, 12.4], [1.9, 6.71, 12.4], [7.59, 2.68, 12.4], [3.8, 10.74, 12.4], [3.8, 7.57, 12.4], [0.0, 5.85, 12.4], [3.8, 3.16, 12.4], [0.0, 10.26, 12.4], [5.35, 5.37, 13.96], [6.03, 8.05, 13.96], [1.56, 8.05, 13.96], [2.24, 5.37, 13.96], [3.8, 9.39, 14.3], [0.0, 4.03, 14.3], [3.8, 4.03, 14.3], [0.0, 9.39, 14.3], [2.24, 2.68, 14.64], [1.56, 10.74, 14.64], [6.03, 10.74, 14.64], [5.35, 2.68, 14.64], [1.9, 6.71, 16.2], [5.69, 6.71, 16.2], [1.9, 1.34, 16.2], [5.69, 1.34, 16.2], [3.8, 8.05, 16.2], [0.0, 5.37, 16.2], [0.0, 2.2, 16.2], [3.8, 0.48, 16.2], [0.0, 8.53, 16.2], [3.8, 4.89, 16.2], [1.56, 0.0, 17.76], [2.24, 2.68, 17.76], [5.35, 2.68, 17.76], [6.03, 0.0, 17.76], [0.0, 4.03, 18.1], [3.8, 9.39, 18.1], [0.0, 9.39, 18.1], [3.8, 4.03, 18.1], [6.03, 8.05, 18.44], [5.35, 5.37, 18.44], [2.24, 5.37, 18.44], [1.56, 8.05, 18.44], [5.67, 1.43, 19.98], [1.92, 1.43, 19.98], [5.71, 6.66, 19.98], [1.88, 6.66, 19.98], [7.59, 2.73, 20.04], [3.79, 0.04, 19.97], [3.8, 7.56, 19.99], [0.0, 5.87, 19.94], [3.8, 3.18, 20.03], [0.0, 10.3, 20.0], [5.37, 5.34, 21.51], [6.05, 8.04, 21.52], [1.54, 8.05, 21.52], [2.23, 5.34, 21.51], [3.79, 9.25, 21.74], [7.59, 4.02, 22.11], [3.8, 4.12, 22.07], [0.0, 9.34, 21.83], [2.25, 2.71, 22.37], [1.64, 10.69, 22.25], [5.95, 10.69, 22.23], [5.35, 2.71, 22.37], [1.92, 6.77, 23.8], [5.68, 6.78, 23.8], [1.82, 1.23, 23.72], [5.77, 1.21, 23.71], [3.79, 8.31, 23.77], [7.58, 5.53, 23.77], [-0.0, 2.11, 23.82], [3.8, 0.94, 24.19], [7.58, 8.67, 23.75], [3.8, 5.21, 23.77], [1.47, 0.12, 25.44], [6.13, 0.15, 25.46], [3.78, 9.61, 25.73], [0.02, 9.32, 25.66], [5.88, 8.1, 25.83], [1.68, 8.03, 25.8], [0.41, 0.88, 49.49], [2.46, 10.03, 49.23], [4.4, 0.65, 49.05], [4.23, 8.43, 49.18], [6.27, 9.85, 48.96], [4.64, 7.26, 48.63], [0.86, 7.05, 48.51], [0.75, 8.41, 48.38], [1.59, 0.92, 47.5], [5.47, 7.48, 47.45], [6.26, 10.68, 46.63], [6.16, 1.29, 46.5], [2.36, 1.11, 46.33], [0.7, 9.28, 45.91], [2.8, 10.69, 45.78], [2.54, 7.68, 45.74], [4.58, 9.07, 45.55], [6.66, 7.38, 45.46], [0.7, 10.03, 43.55], [2.77, 1.01, 43.45], [4.86, 10.35, 43.31], [4.52, 8.01, 43.2], [6.65, 1.24, 43.11], [4.98, 9.17, 42.66], [1.21, 9.29, 42.52], [1.07, 7.95, 42.36], [1.99, 10.09, 41.61], [5.69, 9.01, 41.45], [6.61, 0.4, 40.7], [6.48, 9.8, 40.54], [2.71, 9.93, 40.4], [1.04, 7.11, 39.96], [3.17, 0.35, 39.86], [2.83, 8.75, 39.75], [4.92, 7.35, 39.61], [6.98, 9.06, 39.52], [1.02, 1.01, 37.59], [3.14, 10.03, 37.5], [5.16, 0.68, 37.31], [4.94, 8.4, 37.28], [7.0, 9.8, 37.15], [5.35, 7.24, 36.71], [1.56, 7.12, 36.58], [1.48, 8.46, 36.43], [2.3, 0.94, 35.65], [6.08, 7.42, 35.51], [6.9, 10.64, 34.73], [6.83, 1.24, 34.58], [3.03, 1.12, 34.45], [1.38, 9.29, 34.02], [3.45, 10.7, 33.88], [3.22, 7.68, 33.84], [5.24, 9.07, 33.66], [7.37, 7.35, 33.57], [1.32, 10.02, 31.64], [3.43, 1.04, 31.56], [5.47, 10.35, 31.42], [5.24, 7.98, 31.33], [7.3, 1.28, 31.2], [5.66, 9.16, 30.82], [1.87, 9.29, 30.63], [1.79, 7.95, 30.46], [2.62, 10.13, 29.72], [6.43, 9.01, 29.64], [7.17, 0.46, 28.83], [7.13, 9.85, 28.74], [3.38, 9.89, 28.57], [1.78, 7.01, 28.06], [3.77, 0.26, 27.86], [3.64, 8.66, 28.08], [5.6, 7.18, 28.02], [0.13, 9.12, 27.75], [0.41, 6.24, 49.49], [2.46, 4.66, 49.23], [4.4, 6.02, 49.05], [4.23, 3.06, 49.18], [6.27, 4.48, 48.96], [4.64, 1.9, 48.63], [0.86, 1.68, 48.51], [0.75, 3.04, 48.38], [1.59, 6.29, 47.5], [5.47, 2.11, 47.45], [6.26, 5.31, 46.63], [6.16, 6.66, 46.5], [2.36, 6.48, 46.33], [0.7, 3.92, 45.91], [2.8, 5.32, 45.78], [2.54, 2.31, 45.74], [4.58, 3.7, 45.55], [6.66, 2.02, 45.46], [0.7, 4.66, 43.55], [2.77, 6.37, 43.45], [4.86, 4.98, 43.31], [4.52, 2.64, 43.2], [6.65, 6.61, 43.11], [4.98, 3.8, 42.66], [1.21, 3.92, 42.52], [1.07, 2.59, 42.36], [1.99, 4.72, 41.61], [5.69, 3.64, 41.45], [6.61, 5.77, 40.7], [6.48, 4.43, 40.54], [2.71, 4.56, 40.4], [1.04, 1.75, 39.96], [3.17, 5.72, 39.86], [2.83, 3.38, 39.75], [4.92, 1.98, 39.61], [6.98, 3.69, 39.52], [1.02, 6.37, 37.59], [3.14, 4.66, 37.5], [5.16, 6.05, 37.31], [4.94, 3.03, 37.28], [7.0, 4.43, 37.15], [5.35, 1.87, 36.71], [1.56, 1.75, 36.58], [1.48, 3.09, 36.43], [2.3, 6.3, 35.65], [6.08, 2.06, 35.51], [6.9, 5.27, 34.73], [6.83, 6.61, 34.58], [3.03, 6.49, 34.45], [1.38, 3.93, 34.02], [3.45, 5.33, 33.88], [3.22, 2.31, 33.84], [5.24, 3.7, 33.66], [7.37, 1.98, 33.57], [1.39, 4.62, 31.62], [3.45, 6.34, 31.55], [5.5, 5.0, 31.34], [5.2, 2.65, 31.38], [7.37, 6.56, 31.23], [5.64, 3.78, 30.76], [1.89, 3.9, 30.57], [1.75, 2.55, 30.4], [2.63, 4.71, 29.66], [6.35, 3.54, 29.56], [7.34, 5.64, 28.83], [7.15, 4.3, 28.63], [3.4, 4.46, 28.45], [1.69, 1.74, 27.96], [3.82, 5.62, 27.89], [3.6, 3.22, 27.99], [5.6, 1.95, 27.59], [0.01, 3.54, 27.62]], "largest_force_eV_per_A": 0.043}, "notes_on_the_results": {"warnings": ["La₂Hf₂O₇'s bare levels, and so the dipole, are those of its partly filled plane, and may be far from a real surface's. So may the line-up, where the crystals hardly bond."]}, "run_times": ["structure search with the learned potential PET-MAD and D3 (254 atoms): 1,343 s on 16 vCPUs (AMD EPYC).", "r²SCAN+rVV10 potentials and edges of a bulk crystal in our DFT code, 2 runs (22 to 36 atoms): 8 to 9 s each on 16 vCPUs (AMD EPYC).", "HSE06 band edges of a bulk crystal in our DFT code, 2 runs (22 to 36 atoms): 20 to 28 s each on 60 vCPUs (AMD EPYC).", "r²SCAN+rVV10 relaxation of a slab in our DFT code, 3 runs (110 to 254 atoms): 87 to 988 s each on 16 vCPUs (AMD EPYC).", "r²SCAN+rVV10 single point of a slab in our DFT code, 3 runs (110 to 254 atoms): 81 to 473 s each on 16 vCPUs (AMD EPYC)."]}